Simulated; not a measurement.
{"formula": "Fr2GdAgCl6", "space_group": "Fm-3m", "property": "magnetic ground state among collinear orders", "method": {"name": "r²SCAN+rVV10", "program": "dft", "known_error": "On compounds whose moments are Gd's in our tests, it told rightly whether a magnet has a net moment or is an antiferromagnet in 74 of 88, and gave a net moment to 14 of the 68 antiferromagnets."}, "notes": ["The moments are spins alone, and a site's is that within a sphere whose radius is about 0.4 of its atom's shortest bond.", "The values with spin–orbit coupling rest on a further run, with no atom moved and the spins started along c. All the others leave it out.", "Nearly all the compounds of Fr from which the hull is built are copies of like elements' compounds, so a missing competing phase is likelier than usual.", "The gap of a halide in r²SCAN+rVV10 is typically 25 to 35% too narrow, by our tests.", "With spin–orbit coupling a gap in r²SCAN+rVV10 is usually too narrow, so it needn't be nearer the real one than the gap without."], "caution": "Some of these results are doubtful; see the notes after them.", "structure": {"cell": {"a": 10.72}, "sites": [["Fr", "8c", 0.25, 0.25, 0.25], ["Ag", "4a", 0, 0, 0], ["Gd", "4b", 0.5, 0.5, 0.5], ["Cl", "24e", 0.2526, 0, 0]], "relaxed_in": "r²SCAN+rVV10", "starting_structure": "a guess, made by putting other elements into another crystal's structure, with its cell estimated from like compounds, by learned potentials and a fit to DFT's volumes"}, "values": {"magnetic_order": "ferromagnetic", "kind_of_order_is_decided_in_this_method": false, "net_moment_μB_per_formula_unit": 7.0, "magnetisation_T": 0.26, "site_moments_μB": {"Gd": 6.94}, "with_spin_orbit": {"sizes_of_spin_moments_μB": {"Gd": 6.91}, "net_spin_moment_μB_per_formula_unit": 6.97}, "without_it_on_the_same_k_points": {"sizes_of_spin_moments_μB": {"Gd": 6.94}, "net_spin_moment_μB_per_formula_unit": 7.0}, "list_of_orders": [{"order": "spins opposed in 2/3 of the Gd–Gd pairs at 7.58 Å", "energy_meV_per_magnetic_atom": -0.2}, {"order": "spins opposed in half of the Gd–Gd pairs at 7.58 Å", "energy_meV_per_magnetic_atom": -0.1}, {"order": "parallel spins", "energy_meV_per_magnetic_atom": 0}]}, "ground_state": {"method": "r²SCAN+rVV10", "program": "dft", "energy_above_hull_meV_per_atom": 0}, "notes_on_the_results": {"notes": ["By their coarse meshes of k-points, the list's energies can be several meV off.", "The magnetic order is undecided, since the lowest states are too close to rank with confidence. One of them has opposed spins and no net moment, and the values are for another. The spins lie 7.6 Å or more apart and hardly couple, so they would be paramagnetic at all but the lowest temperatures.", "No state is clearly lower than this one, of those found from three collinear starts. The list's distances and energies, per Gd, are from rougher runs with fewer k-points, on the structure relaxed from parallel spins. With the full k-points, and relaxed only where that promised a gain, the best other state lies 0.1 meV per Gd lower. That is so slight that parallel spins are shown by convention."]}}